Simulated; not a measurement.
{"formula": "Ac2ZnRhO6", "space_group": "P2_1/c", "property": "a calculation that gave no result", "of": {"calculation": "an absorption spectrum", "settings": {"gap": "HSE06", "wavelength": 589, "thickness": 500}}, "method": {"name": "an absorption spectrum, for the crystal as relaxed in r²SCAN", "program": "dft"}, "notes": ["The remaining notes are on the crystal's structure and ground state.", "The magnetic orders were compared without spin–orbit coupling, which is strong on Rh, and can change which is lowest.", "r²SCAN can choose the wrong magnetic order, or give one to a crystal that really has none."], "caution": "The crystal's structure or ground state is in some doubt; see the notes after the results.", "structure": {"cell": {"a": 5.682, "b": 5.62, "c": 9.913, "beta": 125.01}, "sites": [["Zn", "2a", 0, 0, 0], ["Rh", "2d", 0.5, 0, 0.5], ["Ac", "4e", 0.2521, 0.0242, 0.7494], ["O", "4e", 0.1904, 0.0048, 0.2515], ["O", "4e", 0.263, 0.7178, 0.0331], ["O", "4e", 0.3169, 0.2269, 0.034]], "relaxed_in": "r²SCAN", "starting_structure": "a guess, made by putting other elements into another crystal's structure, and relaxing or resizing it with learned potentials"}, "ground_state": {"method": "r²SCAN", "program": "dft", "energy_above_hull_meV_per_atom": 0, "magnetic_order": "antiferromagnetic", "kind_of_order_is_decided_in_this_method": false}, "notes_on_the_results": {"notes": ["It was stopped before it finished.", "The remaining notes are on the crystal's structure and ground state.", "The magnetic order is undecided, since the lowest states are too close to rank with confidence.", "The ground state's band edges weren't searched for again with spin–orbit coupling, so its gap with that may be too wide.", "Without a U, the gap in r²SCAN of a compound with moments on an open d shell can be several times too narrow."]}, "run_times": {"this_calculation": ["r²SCAN single point with independent-particle optics, unfinished (40 atoms, 192 k-points, 230 empty bands, spin-polarised): 5.0 h on 16 vCPUs (Intel Xeon)."]}}